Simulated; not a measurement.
{"formula": "FrKSnS3", "space_group": "C2/m", "property": "orbital make-up of the electronic states", "method": {"name": "r²SCAN+rVV10, with Löwdin's projections of the states", "program": "our DFT code", "known_error": "In our tests on 61 crystals, our DFT code and VASP agreed within 0.05 eV on a centre and 1 point on a share nine times in ten, but another choice of orbitals often changes a share by 10 to 60% of itself, and typically moves a centre by 0.1 eV, or by 0.3 for an early metal's d and 0.7 for a metal's p."}, "notes": ["Our DFT code projects the states on free atoms' orbitals, made orthogonal by Löwdin's method, and our own script averages over energy, so counts and shares are approximate.", "A shell's centre is the mean energy of the middle 80% of its filled states, over all its element's atoms, and its marks are the means around their 10% and 90% points. Its count includes its share of the bonds, so a formally empty shell has one too.", "Energies are from the valence-band top, and states are counted down to −17 eV. A shell may have gaps between its marks, so its centre is a mean and needn't be a level. Weight in a distant band can pull a mark far out, and the centre too.", "The shares of the highest filled and the lowest empty state are means over any states that are degenerate with them. Those within 0.3 eV can differ, since a flatter band nearby can outweigh that state.", "The rest of the states lies in shells that aren't named, such as most elements' outer s, or in no orbital, as between the atoms. At the lowest empty state it is so large that the named shells are a poor description. Most metals' empty p shells aren't projected on, so their neighbours' counts and shares take in part of that weight.", "These states are calculated without spin–orbit coupling, which would split Sn 5p.", "The remaining notes are on the crystal's structure and ground state.", "Nearly all the compounds of Fr from which the hull is built are copies of like elements' compounds, so a missing competing phase is likelier than usual.", "The gap in r²SCAN+rVV10 is typically 20 to 30% too narrow, by our tests."], "values": {"filled_shells": {"K 3p": {"electrons_per_atom": 6.0, "centre_eV": -12.7, "lower_mark_eV": -12.8, "upper_mark_eV": -12.5}, "Sn 5s": {"electrons_per_atom": 1.2, "centre_eV": -7.79, "lower_mark_eV": -13.1, "upper_mark_eV": -5.3}, "Sn 5p": {"electrons_per_atom": 2.0, "centre_eV": null, "lower_mark_eV": null, "upper_mark_eV": -1.8}, "S 3p": {"electrons_per_atom": 4.9, "centre_eV": -1.22, "lower_mark_eV": -4.0, "upper_mark_eV": -0.2}}, "shares_within_0.3_eV_of_the_valence_band_top_percent": {"S 3p": 96, "the rest": 4}, "shares_within_0.3_eV_of_the_conduction_band_bottom_percent": {"S 3p": 41, "Sn 5s": 31, "Sn 5p": 6, "the rest": 23}, "shares_of_the_highest_filled_state_percent": {"S 3p": 97, "Sn 5p": 1, "the rest": 2}, "shares_of_the_lowest_empty_state_percent": {"S 3p": 28, "Sn 5s": 18, "the rest": 54}}, "structure": {"cell": {"a": 14.101, "b": 7.081, "c": 10.151, "beta": 128.35}, "sites": [["Fr", "4i", 0.1912, 0, 0.8208], ["K", "4i", 0.4201, 0, 0.6409], ["Sn", "4i", 0.1322, 0, 0.2003], ["S", "4g", 0, 0.2551, 0], ["S", "4i", 0.1311, 0, 0.4291], ["S", "4i", 0.3209, 0, 0.2592]], "relaxed_in": "r²SCAN+rVV10", "starting_structure": "a guess, made by putting other elements into another crystal's structure, with its cell estimated from like compounds, by learned potentials and a fit to DFT's volumes"}, "ground_state": {"method": "r²SCAN+rVV10", "program": "our DFT code", "energy_above_hull_meV_per_atom": 0, "magnetic_order": "none"}, "notes_on_the_results": {"notes": ["Part of Sn 5p lies far down, among the s bands, which pull its lower mark down to −11.8 eV, and can pull its centre too, which comes out at −5.09 eV, so neither is given as a value.", "The highest energy at which K 3p holds most of the states is −12.59 eV, and the next band begins 0.65 eV above that.", "The remaining notes are on the crystal's structure and ground state.", "The crystal's relaxation began in space group P-1 with 12 atoms in the primitive cell, and ended within 0.03 Å of the higher symmetry of space group C2/m."]}, "run_times": {"this_property": ["Our DFT code, r²SCAN+rVV10 single point with density of states (12 atoms, 80 k-points, 560-point k-mesh for the density of states): 69 s on 16 vCPUs (Intel Xeon)."]}}